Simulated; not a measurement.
{"title": "Ordered monolayers of R–SO₃H (R = octyl) on bare GaN(10-10)", "method": "Plane-wave PAW DFT in VASP 6.6.1, at 0 K with no vibrations. rev-vdW-DF2 relaxed the structures, and r²SCAN+rVV10, optB88-vdW and BEEF-vdW are single points on those. The three vdW-DFs use VASP's recommended PAW datasets at 500 eV, and r²SCAN+rVV10 harder ones at 600 eV. The single points have real-space projectors, a dipole correction and on a metal a finer mesh of k-points than the relaxations. Smearing is Gaussian, of 0.15 eV on a metal and otherwise 0.03, and energies are extrapolated to none. At each density, rigid molecules with extended chains were packed from random starts, the learned potential PET-MAD-S with D3 relaxed and varied the best of those, and DFT relaxed the lowest few. The free molecule is the lowest of up to four conformers, with its chain extended. A second search on the potential began from the lowest arrangements of the heads and their protons that it had found with ethyl tails.", "known_errors": "This kind of calculation missed our marks against measured monolayers, each of which was compared at its measured density, or else at the one with the lowest energy per molecule. For 33 layers the change of work function was off by 0.5 to 0.6 eV (69 to 87%, by the functional), mostly too negative, which is about as poor as guessing one value. Only 8 of those were measured from a clean face, and there rev-vdW-DF2 was off by 0.4 eV (56%). The tilts of 22 were off by 23° (109%), mostly too large. The thicknesses of 13 were off by 18%, and the densities of 18 by 19%, both mostly too small. The energies are unchecked. A second, harder search of 55 random layers found a packing over 0.1 eV lower for 3 of them, by up to 0.3 eV (16%). It moved their changes of work function, which depend strongly on the packing, by about 0.14 eV (12%) on average, and by up to 1.6 eV. Finer k-points moved 16 layers' energies by at most 0.02 eV (0.3% on average). The layer is a perfect crystal with at most three molecules in its cell, on a flat face. So small a cell can space the heads unevenly, which overstates a layer's crowding. A real layer has disordered chains, domains and pinholes, and may rebuild the face, as thiolates do on Cu, Ag and Au by binding adatoms. The search started from the stated form of the head, with acidic protons free to move, so another form may be lower. No barrier to forming the layer, or to its falling apart, was calculated. The energies leave out the entropy that a gas loses on binding, and any solvent, so they don't by themselves say which density forms. ", "face": {"name": "bare GaN(10-10)", "made": "The slab was cut from the bulk crystal, with 4 bilayers and a bare, relaxed back. The lowest 2 are held. It keeps the lattice constants of r²SCAN+rVV10, and was relaxed again in each layer's own cell."}, "molecule": {"formula": "C₈H₁₈O₃S", "smiles": "OS(=O)(=O)CCCCCCCC", "R": "octyl"}, "equation": "R–SO₃H → RSO₃* + H*", "notation": "* marks what is on the face, and a negative energy is downhill from the clean face and the gas. The H* is on one of the face's anions. A tilt is from the face's normal, and the thickness runs from the clean face's highest atom to each molecule's highest, both other than H, and is averaged over the cell's molecules. The change of work function is that of the vacuum level over the face, against that under the slab. It leaves out band bending.", "layers": [{"molecules_per_nm²": 4.06, "area_per_molecule_Å²": 24.7, "molecules_in_the_cell": 2, "k_points": "2×3", "energy_of_the_equation_per_molecule_eV": {"rev-vdW-DF2": -4.01, "r²SCAN+rVV10": -4.35, "optB88-vdW": -4.46, "BEEF-vdW": -3.67}, "energy_per_area_in_rev-vdW-DF2_eV_per_nm²": -16.3, "change_of_work_function_eV": {"rev-vdW-DF2": -0.47, "r²SCAN+rVV10": -0.4, "optB88-vdW": -0.46, "BEEF-vdW": -0.34}, "tilt_of_each_tail_degrees": [45, 41], "thickness_Å": 10.4, "gauche_bonds_within_the_cell's_tails": 0, "each_molecule's_bonds_to_the_face_Å": ["O–Ga 1.94", "O–Ga 1.96, O–Ga 2.04"], "packings_relaxed_with_the_potential": 476, "DFT's_other_packings_above_it_eV_per_molecule": [0.02, 0.11]}, {"molecules_per_nm²": 3.04, "area_per_molecule_Å²": 32.9, "molecules_in_the_cell": 1, "k_points": "3×3", "energy_of_the_equation_per_molecule_eV": {"rev-vdW-DF2": -4.37, "r²SCAN+rVV10": -4.71, "optB88-vdW": -4.79, "BEEF-vdW": -4.09}, "energy_per_area_in_rev-vdW-DF2_eV_per_nm²": -13.3, "change_of_work_function_eV": {"rev-vdW-DF2": -0.43, "r²SCAN+rVV10": -0.37, "optB88-vdW": -0.42, "BEEF-vdW": -0.32}, "tilt_of_each_tail_degrees": [53], "thickness_Å": 8.8, "gauche_bonds_within_the_cell's_tails": 0, "each_molecule's_bonds_to_the_face_Å": ["O–Ga 1.96, O–Ga 2.04"], "packings_relaxed_with_the_potential": 240, "DFT's_other_packings_above_it_eV_per_molecule": [0.1, 0.22]}, {"molecules_per_nm²": 2.43, "area_per_molecule_Å²": 41.1, "molecules_in_the_cell": 2, "k_points": "1×3", "energy_of_the_equation_per_molecule_eV": {"rev-vdW-DF2": -4.29, "r²SCAN+rVV10": -4.64, "optB88-vdW": -4.69, "BEEF-vdW": -4.0}, "energy_per_area_in_rev-vdW-DF2_eV_per_nm²": -10.4, "change_of_work_function_eV": {"rev-vdW-DF2": -0.11, "r²SCAN+rVV10": -0.05, "optB88-vdW": -0.1, "BEEF-vdW": -0.03}, "tilt_of_each_tail_degrees": [62, 62], "thickness_Å": 7.4, "gauche_bonds_within_the_cell's_tails": 0, "each_molecule's_bonds_to_the_face_Å": ["O–Ga 1.97, O–Ga 1.98", "O–Ga 1.94, O–Ga 2.06"], "packings_relaxed_with_the_potential": 480, "DFT's_other_packings_above_it_eV_per_molecule": [0.01, 0.05]}], "between_the_densities": {"molecules_per_nm²_with_the_lowest_energy_per_molecule": {"rev-vdW-DF2": 3.04, "r²SCAN+rVV10": 3.04, "optB88-vdW": 3.04, "BEEF-vdW": 3.04}, "one_density_is_within_0.05_eV_of_the_lowest_in_every_method": true, "energy_of_each_added_molecule_eV": {"from 2.43 to 3.04 per nm²": {"rev-vdW-DF2": -4.7, "r²SCAN+rVV10": -5.0, "optB88-vdW": -5.2, "BEEF-vdW": -4.4}, "from 3.04 to 4.06 per nm²": {"rev-vdW-DF2": -2.9, "r²SCAN+rVV10": -3.3, "optB88-vdW": -3.5, "BEEF-vdW": -2.4}}, "note": "An added molecule's energy is a small difference between two layers, which magnifies their errors several times."}, "structure_of_one_layer": {"molecules_per_nm²": 4.06, "cell_Å": [[-8.053, 1.516, 0.0], [-0.323, -6.063, 0.0], [0.0, 0.0, 42.0]], "atoms_Å": ["Ga -1.47 -0.62 1.25 held", "N -2.65 -5.10 1.00 held", "Ga -1.55 -3.80 1.80 held", "N -2.48 -2.09 1.88 held", "Ga -0.33 -6.04 3.78 held", "N -1.26 -4.34 3.73 held", "Ga -8.21 -1.52 4.62 held", "N -1.09 -1.32 4.65 held", "Ga -6.99 -3.78 6.51", "N -7.92 -2.07 6.51", "Ga -1.57 -3.78 7.44", "N -2.48 -2.06 7.44", "Ga -8.07 1.53 9.27", "N -1.26 -4.35 9.34", "Ga -0.14 -3.02 10.16", "N -3.90 -2.83 10.22", "Ga -7.06 -3.65 1.25 held", "N -7.91 -2.07 1.00 held", "Ga -6.81 -0.77 1.80 held", "N -7.74 0.94 1.88 held", "Ga -5.59 -3.01 3.78 held", "N -6.52 -1.31 3.73 held", "Ga -5.42 -0.00 4.62 held", "N -6.68 -4.35 4.65 held", "Ga -4.19 -2.27 6.52", "N -5.12 -0.55 6.48", "Ga -6.81 -0.75 7.41", "N -7.75 0.96 7.44", "Ga -5.53 -3.00 9.30", "N -6.49 -1.30 9.28", "Ga -5.40 0.02 10.15", "N -1.07 -1.34 10.16", "Ga -4.27 -2.13 1.25 held", "N -5.12 -0.56 1.00 held", "Ga -4.02 0.75 1.80 held", "N -5.27 -3.61 1.88 held", "Ga -2.80 -1.50 3.78 held", "N -3.73 0.21 3.73 held", "Ga -2.95 -4.55 4.62 held", "N -3.88 -2.83 4.65 held", "Ga -1.41 -0.75 6.51", "N -2.65 -5.10 6.50", "Ga -4.35 -5.30 7.41", "N -5.30 -3.59 7.42", "Ga -2.84 -1.55 9.33", "N -3.71 0.20 9.25", "Ga -3.02 -4.46 10.19", "N -6.68 -4.36 10.14", "O 0.60 -3.50 11.90", "S -0.47 -3.58 13.02", "O -1.75 -3.20 12.42", "O -0.39 -4.88 13.67", "C -0.02 -2.30 14.18", "C -1.05 -2.25 15.31", "C -0.94 -0.96 16.12", "C -2.09 -0.79 17.12", "C -2.02 0.53 17.89", "C -3.17 0.74 18.86", "C -3.09 2.06 19.62", "C -4.24 2.28 20.60", "H 1.00 -2.52 14.52", "H -0.01 -1.36 13.60", "H -0.94 -3.13 15.96", "H -2.06 -2.28 14.86", "H -0.94 -0.10 15.43", "H 0.03 -0.93 16.66", "H -2.10 -1.64 17.83", "H -3.05 -0.84 16.56", "H -2.00 1.37 17.16", "H -1.06 0.58 18.44", "H -4.13 0.69 18.31", "H -3.20 -0.10 19.59", "H -2.12 2.11 20.16", "H -3.06 2.89 18.89", "H -4.16 3.25 21.11", "H -5.21 2.25 20.08", "H -4.25 1.50 21.38", "O -2.67 0.43 11.86", "S -3.80 0.20 12.84", "O -5.09 -0.03 12.08", "O -3.52 -0.87 13.76", "C -3.99 1.73 13.74", "C -5.04 1.67 14.84", "C -4.91 2.90 15.74", "C -5.99 3.00 16.81", "C -5.86 4.27 17.66", "C -6.96 4.45 18.70", "C -6.77 5.70 19.56", "C -7.88 5.92 20.59", "H -2.97 1.89 14.14", "H -4.17 2.52 12.99", "H -4.89 0.75 15.45", "H -6.05 1.63 14.41", "H -4.92 3.81 15.11", "H -3.91 2.89 16.23", "H -5.96 2.11 17.46", "H -6.99 2.98 16.32", "H -5.84 5.15 17.00", "H -4.87 4.26 18.17", "H -7.94 4.49 18.20", "H -7.00 3.56 19.36", "H -5.79 5.64 20.07", "H -6.71 6.58 18.89", "H -7.71 6.83 21.18", "H -8.86 6.01 20.09", "H -7.94 5.07 21.29", "H -6.81 -4.05 11.12", "H -1.28 -1.07 11.13"]}, "run_times": ["rev-vdW-DF2 relaxation of a molecule in VASP, with the learned potential PET-MAD-S choosing the steps, 2 runs (30 atoms): 287 to 395 s each on 32 vCPUs (AMD EPYC).", "single points of a molecule in VASP, in rev-vdW-DF2, optB88-vdW, BEEF-vdW (30 atoms): 355 s on 32 vCPUs (AMD EPYC).", "single points of a molecule in VASP, in r²SCAN+rVV10 (30 atoms): 346 s on 32 vCPUs (AMD EPYC).", "search over packings with the learned potential PET-MAD-S and D3, 12 runs (72 to 140 atoms): 469 to 1,827 s each on 32 vCPUs (AMD EPYC, Intel Xeon).", "rev-vdW-DF2 relaxation in VASP, with the learned potential PET-MAD-S choosing the steps, 12 runs (62 to 140 atoms): 359 to 1,671 s each on 32 vCPUs (AMD EPYC, Intel Xeon).", "rev-vdW-DF2 relaxation in VASP, with the learned potential PET-MAD-S choosing the steps, 6 runs (32 to 48 atoms): 451 to 571 s each on 16 vCPUs (AMD EPYC, Intel Xeon).", "single points in VASP, in rev-vdW-DF2, optB88-vdW, BEEF-vdW, 4 runs (62 to 140 atoms): 472 to 2,564 s each on 32 vCPUs (AMD EPYC, Intel Xeon).", "single points in VASP, in r²SCAN+rVV10, 6 runs (32 to 140 atoms): 964 to 6,186 s each on 32 vCPUs (AMD EPYC, Intel Xeon).", "single points in VASP, in rev-vdW-DF2, with spin, 3 runs (62 to 140 atoms): 308 to 1,654 s each on 32 vCPUs (AMD EPYC, Intel Xeon).", "single points in VASP, in rev-vdW-DF2, optB88-vdW, BEEF-vdW, 2 runs (32 to 48 atoms): 1,254 to 1,532 s each on 16 vCPUs (AMD EPYC).", "search over packings with the learned potential PET-MAD-S and D3, 6 runs (44 to 62 atoms): 156 to 448 s each on 16 vCPUs (AMD EPYC, Intel Xeon)."]}